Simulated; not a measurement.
{"subject": "Diffusion of Cu as an interstitial along the (10-13) twin boundary of TaN (WC type)", "series": ["Interstitials diffusing along the (10-13) twin boundary of TaN (WC type), in which the moving element changes", "Diffusion of Cu as an interstitial along grain boundaries of TaN (WC type), in which the boundary changes"], "method": "Plane-wave PAW r²SCAN, at a cutoff of 510 eV, with no spin–orbit coupling, zero-point energy, tunnelling or entropy. The periodic cell has 168 sites and one defect, 8.8 Å from its images. Its size is fixed, as are the atoms at its second boundary, 12.9 Å away. The perfect crystal's cell has 128 sites, and meshes that are about as dense. The perfect crystal's lowest form was also relaxed in r²SCAN in a cell of 432 sites. That changes its lowest energy by -0.13 eV in r²SCAN, and the segregation energies count from there. PBEsol and RPBE take r²SCAN's change. The perfect crystal's barriers are still the smaller cell's. A learned potential proposed the defect's forms and the hops between them, some of several atoms at once, within about 4.5 Å of the boundary. An optimiser of ours then relaxed on r²SCAN's forces the forms that might be lowest, and the forms and saddles of the lowest routes, aiming at 0.03 eV/Å, on 6 k-points and with a Gaussian smearing of 0.25 eV. Those runs had no spin. Hops in which atoms pass from site to site in a ring round the cell were left out. Each relaxed hop was traced from end to end, in steps that move no atom by more than about 1 Å, so a short one may have no points but its ends and its top. No frequencies were calculated. Each energy is a single point on 30 k-points, with a search for lower electronic states, extrapolated from a smearing of 0.15 eV. There the program solves a few k-points and interpolates to the rest, and the search's trials take a coarser mesh. The other methods are such single points on r²SCAN's deciding structures, on 30 k-points, scaled to their own volume of TaN: PBEsol (480 eV, lengths × 0.9954) and RPBE (480 eV, lengths × 1.0098). Lengths, charges and moments are r²SCAN's. A route is a chain of hops that carries Cu on without end, at least partly along the named direction, and its migration barrier is its highest point over that defect's lowest form. Each migration barrier counts from the lowest state in its own cell, so where the boundary binds the mover it can have a higher one than the crystal and still carry more.", "known_errors": "In random cases without a gap, a second search, twice as hard and on another potential, changed the easiest direction's value by 0.03 eV on average (2% of the mean value), and by over 0.1 eV in 4 of 32, and the other direction's by 0.02 eV on average (1% of the mean value), and by over 0.1 eV in 3 of 32. In tests, mostly of metals' grain boundaries, a new search in a cell of about twice the area changed the easiest direction's value by 0.15 eV on average (8% of the mean value), and by over 0.1 eV in 7 of 12, and the other direction's by 0.13 eV on average (6% of the mean value), and by over 0.1 eV in 3 of 11. One ordered boundary or interface at 0 K isn't a real one, which is more disordered and has many routes. ", "lab_check": "Too few measurements could be compared to pass or fail our migration barriers in conducting compounds. The mean error of r²SCAN was 1.56 eV for 3 loosely measured activation energies of guests in films of TiN (205% of their size, with all of ours too high). Such measurements disagree widely, and a film may have open gaps between its grains.", "clean_boundary": {"method": "r²SCAN", "crystal": "WC type", "disorientation_deg": 71.8, "energy_J_m2": 2.235, "excess_volume_A": 0.31, "roomiest_hole_radius_A": 2.03, "roomiest_hole_radius_in_the_bulk_A": 1.84, "repeat_in_coincidence_cells": 1, "found_by": "A search of 2,001 trials on interatomic potentials, ranked by the learned PET-MAD, varied the grains' slide, the boundary's number of atoms and its repeat, at the crystal's composition. r²SCAN relaxed the lowest candidates, and this is the lowest of those that ended soundly, or the simplest that ties with it."}, "doubts": ["Some of these results are doubtful; see the notes after them."], "in_the_perfect_crystal": [{"defect": "Cu as an interstitial", "searched": {"PET-MAD": {"starts": 27, "forms": 5, "paths": 44}, "r²SCAN": {"forms": 2, "paths": 1}}, "forms": [{"form": "A", "Cu": {"neighbours_A": {"N": [1.86, 1.86, 1.86], "Ta": [2.35, 2.36, 2.36, 2.36, 2.36, 2.36]}, "next_atom_beyond_those_A": 3.36, "Voronoi_volume_A3": 8.2, "Bader_charge_e": -0.23}, "over_the_lowest_form_eV": {"r²SCAN": 0.0}}, {"form": "B", "Cu": {"neighbours_A": {"N": [1.79]}, "next_atom_beyond_those_A": 2.33, "Voronoi_volume_A3": 11.1, "Bader_charge_e": -0.64}, "antisites": ["Cu on N"], "atoms_between_sites": ["N"], "host_atoms_well_off_their_sites": 1, "over_the_lowest_form_eV": {"r²SCAN": 2.49}}], "main_hops": [{"hop": 1, "between_forms": ["A", "B"], "atoms_that_move_A": [["N", 1.85], ["Cu", 1.76]], "Cu_at_the_top": {"neighbours_A": {"N": [1.82]}, "next_atom_beyond_those_A": 2.22, "Voronoi_volume_A3": 10.5, "Bader_charge_e": -0.43}, "top_over_its_two_ends_eV": {"r²SCAN": [4.32, 1.83]}, "top_over_the_lowest_form_eV": {"r²SCAN": 4.32}}], "lowest_route_in_any_direction": {"hops_in_a_repeat": 2, "repeat_A": 2.93, "highest_hop": 1, "migration_barrier_eV": {"r²SCAN": 4.32, "PBEsol": 4.2, "RPBE": 3.78}}}], "at_the_boundary": [{"defect": "Cu as an interstitial", "searched": {"PET-MAD": {"starts": 155, "forms": 28, "paths": 116}, "r²SCAN": {"forms": 4, "paths": 5, "further_tops_looked_at": 1}}, "forms": [{"form": "A", "Cu": {"height_A": 0.64, "neighbours_A": {"N": [1.9, 1.9]}, "next_atom_beyond_those_A": 2.34, "Voronoi_volume_A3": 10.4, "Bader_charge_e": -0.37}, "over_the_lowest_form_eV": {"r²SCAN": 0.0}}, {"form": "B", "Cu": {"height_A": 0.68, "neighbours_A": {"N": [1.93, 2.0, 2.0]}, "next_atom_beyond_those_A": 2.32, "Voronoi_volume_A3": 9.5, "Bader_charge_e": 0.47}, "atoms_between_sites": ["Cu", "Ta"], "over_the_lowest_form_eV": {"r²SCAN": 0.89}}, {"form": "C", "Cu": {"height_A": 0.17, "neighbours_A": {"N": [1.86, 1.96, 2.04, 2.04]}, "next_atom_beyond_those_A": 2.34, "Voronoi_volume_A3": 9.5, "Bader_charge_e": 0.32}, "over_the_lowest_form_eV": {"r²SCAN": 1.42}}, {"form": "D", "Cu": {"height_A": 0.3, "neighbours_A": {"N": [1.87, 1.97]}, "next_atom_beyond_those_A": 2.47, "Voronoi_volume_A3": 11.9, "Bader_charge_e": 0.04}, "atoms_between_sites": ["Cu", "Ta"], "host_atoms_well_off_their_sites": 1, "over_the_lowest_form_eV": {"r²SCAN": 3.47}}], "main_hops": [{"hop": 1, "between_forms": ["C", "B"], "atoms_that_move_A": [["Cu", 1.64]], "Cu_at_the_top": {"height_A": 0.31, "neighbours_A": {"N": [1.87, 1.87, 1.89]}, "next_atom_beyond_those_A": 2.35, "Voronoi_volume_A3": 9.8, "Bader_charge_e": 0.48}, "top_over_its_two_ends_eV": {"r²SCAN": [0.06, 0.58]}, "top_over_the_lowest_form_eV": {"r²SCAN": 1.48}}, {"hop": 2, "between_forms": ["D", "C"], "atoms_that_move_A": [["Cu", 1.78], ["Ta", 1.76]], "Cu_at_the_top": {"height_A": 0.22, "neighbours_A": {"N": [1.8, 1.88]}, "next_atom_beyond_those_A": 2.4, "Voronoi_volume_A3": 11.2, "Bader_charge_e": 0.02}, "top_over_its_two_ends_eV": {"r²SCAN": [0.26, 2.31]}, "top_over_the_lowest_form_eV": {"r²SCAN": 3.73}}, {"hop": 3, "between_forms": ["A", "D"], "atoms_that_move_A": [["Cu", 3.01], ["Ta", 1.87]], "Cu_at_the_top": {"height_A": 0.9, "neighbours_A": {"N": [2.0, 2.04]}, "next_atom_beyond_those_A": 2.39, "Voronoi_volume_A3": 12.5, "Bader_charge_e": 0.11, "moment_muB": 0.02}, "top_over_its_two_ends_eV": {"r²SCAN": [5.42, 1.95]}, "top_over_the_lowest_form_eV": {"r²SCAN": 5.42}}, {"hop": 4, "between_forms": ["A", "B"], "atoms_that_move_A": [["Cu", 3.85], ["Ta", 0.93]], "Cu_at_the_top": {"height_A": 0.04, "neighbours_A": {"N": [1.95, 2.14]}, "next_atom_beyond_those_A": 2.46, "Voronoi_volume_A3": 12.9, "Bader_charge_e": 0.17}, "top_over_its_two_ends_eV": {"r²SCAN": [6.32, 5.42]}, "top_over_the_lowest_form_eV": {"r²SCAN": 6.32}}], "lowest_route_along_[1-210]": {"hops_in_a_repeat": 2, "repeat_A": {"[1-210]": 2.94, "[30-3-2]": 0.0}, "highest_hop": 1, "migration_barrier_eV": {"r²SCAN": 1.48, "PBEsol": 1.35, "RPBE": 1.39}}, "lowest_route_along_[30-3-2]": {"hops_in_a_repeat": 4, "repeat_A": {"[1-210]": 4.4, "[30-3-2]": 8.16}, "highest_hop": 4, "migration_barrier_eV": {"r²SCAN": 6.32, "PBEsol": 6.35, "RPBE": 5.55}}}], "result": {"in the perfect crystal": {"migration_barrier_eV": {"r²SCAN": 4.32, "PBEsol": 4.2, "RPBE": 3.78}}, "along [1-210]": {"migration_barrier_eV": {"r²SCAN": 1.48, "PBEsol": 1.35, "RPBE": 1.39}}, "along [30-3-2]": {"migration_barrier_eV": {"r²SCAN": 6.32, "PBEsol": 6.35, "RPBE": 5.55}}, "segregation_energy_eV_negative_if_bound": {"r²SCAN": -5.6, "PBEsol": -5.32, "RPBE": -5.26}, "easiest_top_over_the_lowest_state_in_the_perfect_crystal_eV": {"r²SCAN": -4.12, "PBEsol": -3.97, "RPBE": -3.87}, "easiest_direction_less_the_perfect_crystal_eV": {"r²SCAN": -2.84, "PBEsol": -2.85, "RPBE": -2.39}, "agreement": "The methods agree on the sign. In r²SCAN, PBEsol and RPBE the migration barrier is lower along the boundary. They span 0.46 eV, or 16% of the largest.", "with_the_segregation_energy_counted": {"about": "That difference plus the segregation energy is the change in the activation energy of the flux that this defect carries, while it's dilute and in equilibrium with the perfect crystal. A strongly bound one soon fills its sites, and then gains less. Another defect may carry more.", "easiest_direction_less_the_perfect_crystal_eV": {"r²SCAN": -8.44, "PBEsol": -8.17, "RPBE": -7.65}, "agreement": "The methods agree on the sign. In r²SCAN, PBEsol and RPBE that flux has a lower activation energy along the boundary. They span 0.79 eV, or 9% of the largest."}, "log10_rates": {"about": "The common logarithm of (kT/h) exp(−E/kT), per second, with that migration barrier as E. The prefactor is assumed, and entropies and correlation are left out, so it may be off by a few powers of ten. It's for a defect that is already there.", "at_100_C": {"easiest direction": {"r²SCAN": -7.1, "PBEsol": -5.3, "RPBE": -5.9, "spread": 1.8}, "perfect crystal": {"r²SCAN": -45.5, "PBEsol": -43.8, "RPBE": -38.2, "spread": 7.3}}, "at_400_C": {"easiest direction": {"r²SCAN": 2.1, "PBEsol": 3.0, "RPBE": 2.7, "spread": 0.9}, "perfect crystal": {"r²SCAN": -19.2, "PBEsol": -18.3, "RPBE": -15.2, "spread": 4.0}}}}, "structures": {"of": "Cu as an interstitial, at the boundary, relaxed in r²SCAN", "cell_A": [[8.8095, 0.0, 0.0], [4.4048, 8.1564, 0.0], [0.0, 0.0, 25.8079]], "boundary_at_z_A": 12.9, "symbols": "Ta N Ta N N Ta N Ta Ta N Ta N N Ta N Ta Ta N Ta N N Ta N Ta Ta N Ta N Ta N Ta N Ta N Ta N Ta N Ta N Ta N Ta N N Ta N Ta Ta N Ta N Ta N Ta N Ta N Ta N Ta N Ta N Ta N Ta N Ta N Ta N Ta N Ta N Ta N Ta N Ta N Ta N Ta N Ta N Ta N Ta N N Ta N Ta Ta N Ta N Ta N Ta N Ta N Ta N Ta N Ta N Ta N Ta N Ta N Ta N Ta N Ta N Ta N Ta N Ta N Ta N Ta N Ta N Ta N Ta N N Ta N Ta Ta N Ta N Ta N Ta N Ta N Ta N Ta N Ta N Ta N Ta N Ta N Ta N Cu", "lowest_form_A": [[2.94, 3.13, 0.38], [1.47, 7.65, 0.39], [1.47, 5.54, 1.38], [1.47, 2.01, 1.63], [2.94, 4.47, 24.13], [2.94, 0.81, 24.15], [1.47, 2.12, 24.96], [2.94, 6.53, 25.02], [5.87, 3.13, 0.38], [4.4, 7.65, 0.39], [4.4, 5.54, 1.38], [4.4, 2.01, 1.63], [5.87, 4.47, 24.13], [5.87, 0.81, 24.15], [4.4, 2.12, 24.96], [5.87, 6.53, 25.02], [8.81, 3.13, 0.38], [7.34, 7.65, 0.39], [7.34, 5.54, 1.38], [7.34, 2.01, 1.63], [8.81, 4.47, 24.13], [8.81, 0.81, 24.15], [7.34, 2.12, 24.96], [8.81, 6.53, 25.02], [2.94, 8.03, 2.05], [2.94, 4.27, 2.39], [2.94, 2.22, 3.14], [1.47, 6.73, 3.2], [1.47, 4.6, 4.01], [1.47, 0.91, 4.14], [2.94, 7.0, 4.85], [2.94, 3.29, 5.06], [2.94, 1.19, 5.79], [1.47, 5.7, 5.92], [1.47, 3.58, 6.68], [2.94, 8.06, 6.82], [2.94, 5.98, 7.55], [2.94, 2.27, 7.71], [2.94, 0.17, 8.49], [1.46, 4.67, 8.58], [1.47, 2.55, 9.35], [2.94, 7.06, 9.52], [2.94, 4.95, 10.17], [2.94, 1.26, 10.43], [1.43, 3.64, 11.1], [1.48, 7.33, 11.2], [2.94, 6.03, 12.04], [1.44, 1.52, 12.1], [1.42, 5.21, 13.38], [2.94, 0.49, 13.33], [2.94, 2.57, 14.38], [2.94, 6.19, 14.58], [1.46, 0.13, 15.0], [1.47, 3.88, 15.36], [1.47, 5.94, 16.11], [2.94, 1.41, 16.18], [2.94, 3.56, 16.98], [2.94, 7.25, 17.1], [1.47, 1.15, 17.81], [1.47, 4.86, 18.01], [1.47, 6.95, 18.75], [2.94, 2.45, 18.88], [2.94, 4.56, 19.64], [1.47, 0.09, 19.78], [1.47, 2.18, 20.52], [1.47, 5.87, 20.67], [1.47, 7.96, 21.44], [2.94, 3.48, 21.54], [2.94, 5.57, 22.31], [1.47, 1.09, 22.47], [1.47, 3.24, 23.2], [1.47, 6.85, 23.38], [5.87, 8.03, 2.06], [5.87, 4.27, 2.39], [5.87, 2.22, 3.14], [4.4, 6.73, 3.2], [4.4, 4.6, 4.01], [4.4, 0.91, 4.14], [5.87, 7.0, 4.85], [5.88, 3.29, 5.06], [5.87, 1.2, 5.79], [4.41, 5.7, 5.92], [4.41, 3.58, 6.68], [5.87, 8.05, 6.83], [5.88, 5.97, 7.57], [5.88, 2.27, 7.72], [5.87, 0.18, 8.49], [4.41, 4.67, 8.58], [4.4, 2.55, 9.35], [5.87, 7.04, 9.53], [5.88, 4.91, 10.26], [5.88, 1.27, 10.45], [4.44, 3.64, 11.1], [4.4, 7.33, 11.2], [5.87, 6.01, 12.06], [4.44, 1.52, 12.1], [4.45, 5.22, 13.38], [5.89, 0.49, 13.32], [5.86, 2.62, 14.29], [5.89, 6.17, 14.58], [4.41, 0.13, 15.0], [4.4, 3.88, 15.36], [4.41, 5.94, 16.11], [5.88, 1.43, 16.14], [5.87, 3.55, 16.95], [5.87, 7.24, 17.1], [4.41, 1.15, 17.81], [4.41, 4.86, 18.01], [4.4, 6.95, 18.75], [5.87, 2.45, 18.87], [5.88, 4.56, 19.63], [4.41, 0.09, 19.78], [4.41, 2.18, 20.52], [4.41, 5.87, 20.67], [4.4, 7.96, 21.44], [5.87, 3.48, 21.54], [5.87, 5.57, 22.31], [4.4, 1.09, 22.47], [4.4, 3.24, 23.2], [4.41, 6.85, 23.38], [8.81, 8.03, 2.06], [8.81, 4.27, 2.39], [8.81, 2.22, 3.14], [7.34, 6.73, 3.2], [7.34, 4.6, 4.01], [7.34, 0.91, 4.14], [8.81, 7.0, 4.85], [8.81, 3.29, 5.06], [8.81, 1.2, 5.79], [7.34, 5.7, 5.92], [7.34, 3.58, 6.69], [8.81, 8.05, 6.83], [8.81, 5.97, 7.57], [8.8, 2.27, 7.72], [8.81, 0.18, 8.49], [7.34, 4.66, 8.6], [7.34, 2.57, 9.38], [8.81, 7.04, 9.53], [8.81, 4.91, 10.26], [8.81, 1.27, 10.45], [7.34, 3.68, 11.21], [7.34, 7.32, 11.23], [8.81, 6.01, 12.06], [7.34, 1.63, 12.11], [7.34, 4.96, 13.3], [8.8, 0.49, 13.32], [8.83, 2.62, 14.29], [8.79, 6.17, 14.58], [7.34, 0.15, 14.99], [7.34, 3.9, 15.32], [7.34, 5.94, 16.09], [8.81, 1.43, 16.14], [8.81, 3.55, 16.95], [8.81, 7.24, 17.1], [7.34, 1.15, 17.8], [7.34, 4.86, 18.0], [7.34, 6.95, 18.75], [8.81, 2.45, 18.87], [8.81, 4.56, 19.63], [7.34, 0.09, 19.78], [7.34, 2.18, 20.52], [7.34, 5.87, 20.67], [7.34, 7.96, 21.44], [8.81, 3.48, 21.54], [8.81, 5.57, 22.31], [7.34, 1.09, 22.47], [7.34, 3.24, 23.2], [7.34, 6.85, 23.38], [2.94, 3.56, 12.26]], "top_of_the_easiest_route_A": [[2.94, 3.13, 0.38], [1.47, 7.65, 0.39], [1.47, 5.54, 1.38], [1.47, 2.01, 1.63], [2.94, 4.47, 24.13], [2.94, 0.81, 24.15], [1.47, 2.12, 24.96], [2.94, 6.53, 25.02], [5.87, 3.13, 0.38], [4.4, 7.65, 0.39], [4.4, 5.54, 1.38], [4.4, 2.01, 1.63], [5.87, 4.47, 24.13], [5.87, 0.81, 24.15], [4.4, 2.12, 24.96], [5.87, 6.53, 25.02], [8.81, 3.13, 0.38], [7.34, 7.65, 0.39], [7.34, 5.54, 1.38], [7.34, 2.01, 1.63], [8.81, 4.47, 24.13], [8.81, 0.81, 24.15], [7.34, 2.12, 24.96], [8.81, 6.53, 25.02], [2.93, 8.03, 2.05], [2.93, 4.27, 2.39], [2.93, 2.22, 3.14], [1.46, 6.73, 3.2], [1.46, 4.6, 4.01], [1.46, 0.9, 4.14], [2.93, 7.0, 4.85], [2.93, 3.29, 5.06], [2.92, 1.19, 5.79], [1.46, 5.69, 5.92], [1.45, 3.57, 6.69], [2.92, 8.04, 6.82], [2.92, 5.96, 7.56], [2.92, 2.26, 7.72], [2.91, 0.18, 8.49], [1.45, 4.65, 8.59], [1.45, 2.55, 9.38], [2.92, 7.03, 9.49], [2.93, 4.88, 10.22], [2.92, 1.28, 10.45], [1.45, 3.66, 11.22], [1.41, 7.27, 11.06], [2.96, 5.93, 11.99], [1.46, 1.61, 12.13], [1.42, 4.68, 13.13], [2.94, 0.52, 13.31], [2.99, 2.6, 14.31], [3.04, 6.12, 14.6], [1.49, 0.14, 15.0], [1.48, 3.88, 15.27], [1.49, 5.93, 16.03], [2.95, 1.43, 16.17], [2.95, 3.55, 16.95], [2.96, 7.26, 17.1], [1.49, 1.16, 17.81], [1.49, 4.87, 17.98], [1.48, 6.95, 18.73], [2.95, 2.46, 18.87], [2.95, 4.57, 19.63], [1.48, 0.1, 19.78], [1.48, 2.18, 20.52], [1.48, 5.88, 20.66], [1.48, 7.96, 21.44], [2.94, 3.48, 21.54], [2.94, 5.58, 22.31], [1.48, 1.1, 22.47], [1.47, 3.24, 23.2], [1.47, 6.85, 23.38], [5.87, 8.03, 2.06], [5.87, 4.27, 2.39], [5.87, 2.22, 3.14], [4.4, 6.73, 3.2], [4.4, 4.6, 4.01], [4.4, 0.9, 4.14], [5.86, 7.0, 4.85], [5.86, 3.29, 5.06], [5.86, 1.19, 5.78], [4.39, 5.69, 5.92], [4.39, 3.57, 6.68], [5.86, 8.05, 6.83], [5.86, 5.96, 7.57], [5.86, 2.27, 7.71], [5.85, 0.18, 8.46], [4.39, 4.65, 8.59], [4.39, 2.55, 9.36], [5.85, 7.04, 9.53], [5.85, 4.88, 10.26], [5.85, 1.27, 10.43], [4.39, 3.65, 11.18], [4.4, 7.31, 11.19], [5.86, 6.0, 12.05], [4.39, 1.63, 12.08], [4.43, 4.98, 13.32], [5.83, 0.67, 13.4], [5.9, 2.64, 14.33], [5.9, 6.16, 14.55], [4.42, 0.14, 15.02], [4.43, 3.88, 15.34], [4.45, 5.94, 16.09], [5.88, 1.46, 16.2], [5.89, 3.56, 16.97], [5.9, 7.25, 17.09], [4.42, 1.16, 17.81], [4.42, 4.86, 18.01], [4.42, 6.96, 18.75], [5.88, 2.46, 18.89], [5.89, 4.57, 19.64], [4.42, 0.1, 19.78], [4.42, 2.18, 20.52], [4.42, 5.87, 20.67], [4.41, 7.96, 21.44], [5.88, 3.48, 21.55], [5.88, 5.58, 22.31], [4.41, 1.1, 22.47], [4.41, 3.24, 23.2], [4.41, 6.85, 23.38], [8.81, 8.03, 2.05], [8.81, 4.27, 2.39], [8.8, 2.22, 3.14], [7.33, 6.73, 3.2], [7.33, 4.6, 4.01], [7.33, 0.9, 4.14], [8.8, 7.0, 4.85], [8.8, 3.29, 5.06], [8.8, 1.19, 5.79], [7.33, 5.69, 5.92], [7.33, 3.57, 6.68], [8.79, 8.05, 6.82], [8.79, 5.96, 7.56], [8.8, 2.26, 7.72], [8.79, 0.17, 8.49], [7.32, 4.65, 8.59], [7.32, 2.55, 9.36], [8.76, 7.03, 9.48], [8.77, 4.88, 10.24], [8.8, 1.28, 10.46], [7.32, 3.64, 11.17], [7.32, 7.33, 11.21], [8.78, 5.99, 12.0], [7.32, 1.64, 12.07], [7.35, 5.08, 13.32], [8.81, 0.57, 13.37], [8.76, 2.61, 14.32], [8.79, 6.16, 14.54], [7.4, 0.22, 15.17], [7.35, 3.88, 15.36], [7.36, 5.94, 16.08], [8.86, 1.46, 16.2], [8.83, 3.56, 16.95], [8.83, 7.25, 17.08], [7.36, 1.17, 17.84], [7.36, 4.86, 18.01], [7.36, 6.96, 18.74], [8.83, 2.47, 18.88], [8.82, 4.57, 19.63], [7.35, 0.1, 19.79], [7.35, 2.18, 20.53], [7.35, 5.87, 20.67], [7.35, 7.96, 21.44], [8.82, 3.48, 21.54], [8.82, 5.58, 22.31], [7.35, 1.1, 22.47], [7.34, 3.24, 23.2], [7.35, 6.85, 23.38], [2.35, 7.21, 13.21]]}, "notes_on_the_results": {"doubts": ["For Cu as an interstitial, in the perfect crystal: its route in any direction passes a form with an atom on another element's site, and such routes weren't sought systematically."]}, "run_times": ["search for forms and paths on the learned potential PET-MAD (169 atoms): 2,534 s on 16 vCPUs (Intel Xeon).", "r²SCAN relaxations of forms, paths and saddles in the DFT code, in which at least one calculation stopped for want of memory, 11 runs: 413 to 1,900 s each on 8 vCPUs (AMD EPYC, Intel Xeon).", "r²SCAN relaxations of forms, paths and saddles in the DFT code, 11 runs (169 atoms): 981 to 6,743 s each on 16 vCPUs (AMD EPYC, Intel Xeon).", "search for forms and paths on the learned potential PET-MAD, 7 runs (129 to 169 atoms): 2 to 773 s each on 8 vCPUs (AMD EPYC, Intel Xeon).", "r²SCAN single point, with a search for lower electronic states, in the DFT code, 11 runs (129 to 433 atoms): 50 to 142 s each on one H100.", "PBEsol stresses of the perfect crystal, for its lattice, in the DFT code (2 atoms): 7 s on 16 vCPUs (AMD EPYC).", "PBEsol single point, with a search for lower electronic states, in the DFT code, 5 runs (129 to 169 atoms): 27 to 46 s each on one H100.", "RPBE stresses of the perfect crystal, for its lattice, in the DFT code (2 atoms): 10 s on 16 vCPUs (AMD EPYC).", "RPBE single point, with a search for lower electronic states, in the DFT code, 5 runs (129 to 169 atoms): 25 to 41 s each on one H100.", "r²SCAN single point, with a search for lower electronic states, in the DFT code, 5 runs (128 to 168 atoms): 491 to 1,312 s each on 16 vCPUs (AMD EPYC, Intel Xeon).", "PBEsol single point, with a search for lower electronic states, in the DFT code, 2 runs (128 to 168 atoms): 308 to 972 s each on 16 vCPUs (AMD EPYC).", "RPBE single point, with a search for lower electronic states, in the DFT code, 2 runs (128 to 168 atoms): 261 to 596 s each on 16 vCPUs (AMD EPYC, AMD EPYC 9R45).", "r²SCAN relaxations of forms, paths and saddles in the DFT code, 3 runs (129 atoms): 853 to 2,140 s each on 8 vCPUs (AMD EPYC, Intel Xeon).", "r²SCAN relaxation (129 atoms): 352 s on 8 vCPUs (Intel Xeon).", "r²SCAN relaxation (433 atoms): 31 s on one H100."]}